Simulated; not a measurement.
{"material": "P4/mmm TiAl(101) on C222₁ Y₃TaO₇(110)", "family": "metals on semiconductors and insulators", "design": {"substrate": "Y3TaO7", "film": "TiAl", "fit": 1}, "method": "One abrupt interface between two stoichiometric slabs in vacuum, at 0 K, with the film strained to the substrate. Indices are on the axes of each space group's standard setting. Each crystal was relaxed beforehand in r²SCAN+rVV10 in VASP. The learned potential PET-MAD ranked its faces and endings, and with D3 chose the arrangement, and but for magnetic metals and some other magnets set the film's thinning and inner displacements and each slab's far face, which DFT holds as they are. r²SCAN+rVV10 in our DFT code (PAW, 480 eV, dipole correction) relaxed up to 6 Å on each side of the interface, and the same atoms of each slab alone, for up to three pairs of endings. The values are those of the pair with the highest work of separation less the cost of its two cuts, which is the potential's less what the bare slabs gain in DFT. Band edges are those of the unstrained bulk crystals in HSE06, plus any spin–orbit shift from r²SCAN in VASP, lined up by the atoms' potentials in each slab's middle, and followed to the interface along any field there.", "check_against_measurements": {"summary": "The barriers were compared with published measurements on 249 pairs, whatever face was measured and with a pair's two barriers related by its measured gap, and were 0.45 eV off for electrons and 0.53 for holes (root mean square), with the largest misses on wide gaps. Their differences between two substrates under one metal beat predicting none, though for electrons only narrowly without the gaps of over 5 eV, but those between two metals on one substrate didn't: they were 0.44 eV off against 0.38, though 70% of those measured at 0.2 eV or more had the right sign. The works were compared with those of 62 pairs, mostly from liquid drops on ceramics or glass and then raised by 28% (the median by which the solid metals' calculated surface energies exceed their liquids' measured surface tensions), and were 0.76 J/m² too high on average, most of all on nitrides, SiC and diamond, and their differences were worse than predicting none (1.04 against 0.54 J/m²). The dipole is unchecked. Where two metals' barriers were calculated to differ by 0.65 eV or more, the measured difference was typically a third of that, so a ranking of metals is the calculation's, and may not hold in real contacts. The 25 electron barriers that were calculated at 0.6 eV or less, with 1.5 eV or more for holes, were 0.5 eV too low on average. About a fifth of the library was added after this comparison: most of its magnets, ordered alloys and semimetals, every crystal of over 24 atoms, and those with Pr, Nd or a noble gas. Eleven electron barriers with those metals, seven of them Cr's, were then 0.77 eV off, or 0.43 without Cr on BN, which was 2.2 eV too low. Three more were stopped unfinished.", "properties": {"electron barrier": {"bar": "missed, with an error in a change of substrate of 0.63 eV, against a bar of 0.40 and 1.31 for predicting no change", "least_change_taken_as_resolved": "0.65 eV"}, "hole barrier": {"bar": "missed, with an error in a change of substrate of 0.80 eV, against a bar of 0.40 and 1.71 for predicting no change", "least_change_taken_as_resolved": "0.8 eV"}}, "failed": {"a barrier's change between two metals on one substrate": "an error of 0.44 eV, against a bar of 0.40 and 0.38 for predicting no change", "work of separation": "an error in a change of 1.04 J/m², against a bar of 0.45 and 0.54 for predicting no change"}}, "known_limit": "Against measurements of liquid metals on crystals with a gap, this method's works of separation did worse than predicting no change. They are those of ideal, clean faces, and can be many times the measured ones, above all on diamond, SiC and nitrides.", "warnings": ["Nothing tests how far the two crystals would react in time, or whether this interface could be grown. Other faces, endings or oxygen contents can give very different values."], "caution": "Some of these results are doubtful; see the notes after them.", "substrate": {"formula": "Y3TaO7", "space_group": "C222_1", "lattice_lengths_A": [7.451, 10.467, 7.424], "face": "(110)", "cells_in_the_ending": 1, "outer_planes_before_relaxing": "O₃, Y₂ at 0.9 Å, Y₂ at 1.2 Å, O₃ at 1.9 Å (the cut goes through a plane of O₄, and leaves it partly filled, with O₃)", "on_the_relaxed_bare_face": "each element's outermost atom lies at a depth of 0.0 Å for O, 0.7 Å for Y and 4.0 Å for Ta", "hse06_gap_eV": 5.07, "r2scan_rvv10_gap_without_spin_orbit_coupling_eV": 4.06, "spin_orbit_coupling_included": true, "bare_ionisation_energy_eV": 7.09, "bare_electron_affinity_eV": 2.03}, "film": {"formula": "TiAl", "space_group": "P4/mmm", "lattice_lengths_A": [2.806, 2.806, 4.061], "face": "(101)", "cells_in_the_ending": 1, "outer_planes_before_relaxing": "TiAl, TiAl at 2.3 Å", "on_the_relaxed_bare_face": "each element's outermost atom lies at a depth of 0.0 Å for Al and 0.1 Å for Ti", "note": "The lattice lengths are the unstrained crystal's, and the bare levels the strained film's.", "bare_work_function_eV": 4.44}, "fit": "7 cells of TiAl(101) on 2 of Y₃TaO₇(110), with [12-1] along [001], in 95.4 Å² and 202 atoms; the film is strained by +0.0% and −1.6% in the plane and +0.4% along its normal", "values": {"electron_barrier_eV": 0.42, "hole_barrier_eV": 4.64, "work_of_separation_J_per_m2": 1.92, "shortest_distance_across_A": 1.89, "interface_dipole_eV": 1.99}, "standard_errors": {}, "definitions": {"electron_barrier_eV": "The substrate's conduction edge less the Fermi level.", "hole_barrier_eV": "The Fermi level less the substrate's valence edge.", "work_of_separation_J_per_m2": "The energy to part the interface into two relaxed slabs, with the film still strained.", "shortest_distance_across_A": "The shortest distance between an atom of the substrate and one of the film.", "interface_dipole_eV": "How far joining raises the film's levels against the substrate's, from where a common vacuum level puts them."}, "search": ["the learned potential PET-MAD, with D3's dispersion, relaxed 64 placings of 2 pairs of endings, and has a work of separation of 2.16 J/m² for this one", "Y₃TaO₇ ends, before relaxing and in one cell of its face, in O₃, Y₂ at 0.9 Å, Y₂ at 1.2 Å, O₃ at 1.9 Å (the cut goes through a plane of O₄, and leaves it partly filled, with O₃)", "TiAl ends, before relaxing and in one cell of its face, in TiAl, TiAl at 2.3 Å", "TiAl's (101) is (111) on the fcc-like axes that are often used for it"], "other_endings": ["in the same DFT with Y₃TaO₇ ending in O, O₃ at 1.5 Å, Y₂Ta₂ at 1.9 Å, O₃ at 2.3 Å (the cut goes through a plane of O₂, and leaves it partly filled, with O), which ranks 0.20 J/m² behind: electron barrier 1.01 eV, hole barrier 4.05 eV, dipole +0.65 eV and work of separation 1.73 J/m², with a bare ionisation energy of 7.83 eV for Y₃TaO₇ and Al–O nearest across (its joined cell's furthest atom, of O, moved 1.35 Å; less sure, for a rearranged joined cell)"], "bonding": "shortest distance across 1.89 Å (Al–O, the film's atom first); contacts within 1.17 times their covalent radii and 0.7 Å of both atoms' shortest: Al–O 2.1 per nm² at 1.89–1.95 Å, Ti–O 9.4 per nm² at 2.00–2.30 Å, Al–Y 8.4 per nm² at 2.94–3.58 Å", "structure": {"cell_A": [[0.0, 7.424, 0.0], [-12.848, 0.0, 0.0], [0.0, 0.0, 43.2]], "symbols": "O O O O Ta Y Y Ta O O O O O O O Y Y Y Y O O O O O O O Ta Y Y Ta O O O O O O O Y Y Y Y O O O O O O O Ta Y Y Ta O O O O O O O Y Y Y Y O O O O O O O Ta Y Y Ta O O O O O O O Y Y Y Y O O O O O O O Ta Y Y Ta O O O O O O O Y Y Y Y O O O O O O O Ta Y Y Ta O O O O O O O Y Y Y Y O O O Ti Al Ti Al Ti Al Ti Al Ti Al Ti Al Ti Al Ti Al Ti Al Ti Al Ti Al Ti Al Ti Al Ti Al Ti Al Ti Al Ti Al Ti Al Ti Al Ti Al Ti Al Ti Al Ti Al Ti Al Ti Al Ti Al Ti Al Ti Al Ti Al Ti Al Ti Al Ti Al Ti Al Ti Al Ti Al", "substrate_atoms": 132, "positions_from_the_learned_potential_A": [[-2.69, 2.91, 7.11], [-0.21, 7.15, 8.27], [-2.59, 5.58, 8.38], [-0.15, 4.0, 8.29], [-2.07, 3.65, 8.58], [-5.45, 1.96, 8.72], [-5.04, 5.59, 8.72], [-2.02, 7.37, 8.91], [-3.85, 0.38, 8.55], [-1.39, 1.82, 9.25], [-4.04, 3.6, 9.33], [-2.01, 7.16, 10.75], [-1.88, 3.87, 10.79], [-5.35, 1.75, 10.85], [-5.31, 5.65, 10.91], [-1.06, 1.85, 11.57], [-4.02, 3.73, 11.57], [-4.31, 7.42, 12.03], [-0.93, 5.47, 11.98], [-3.12, 1.87, 12.6], [-3.02, 5.57, 12.65], [-0.11, 0.19, 12.86], [-0.23, 3.4, 12.95], [-4.43, 7.24, 14.35], [-0.52, 5.57, 14.44], [-4.48, 4.02, 14.5], [-6.36, 3.71, 14.84], [-3.38, 1.91, 14.84], [-2.93, 5.62, 14.85], [-6.37, 0.0, 14.85], [-1.83, 0.31, 15.19], [-5.79, 1.86, 15.25], [-1.87, 3.52, 15.34], [-6.07, 7.12, 16.74], [-6.2, 3.9, 16.83], [-3.29, 1.86, 17.04], [-3.2, 5.57, 17.1], [-5.39, 1.8, 17.67], [-1.99, 3.71, 17.72], [-2.22, 0.0, 18.04], [-5.24, 5.51, 18.09], [-1.0, 1.86, 18.66], [-0.92, 5.57, 18.72], [-4.43, 0.19, 18.93], [-4.56, 3.4, 19.02], [-2.36, 7.19, 20.52], [-4.84, 5.57, 20.55], [-2.38, 4.02, 20.63], [-4.26, 3.68, 20.89], [-1.34, 1.93, 20.89], [-0.79, 5.58, 20.87], [-4.27, 0.01, 20.9], [-6.19, 0.3, 21.31], [-3.72, 1.85, 21.3], [-6.18, 3.45, 21.32], [-4.12, 7.17, 22.91], [-4.12, 3.91, 22.99], [-1.29, 1.99, 23.11], [-0.88, 5.57, 23.11], [-3.26, 1.75, 24.08], [-6.32, 3.62, 23.64], [-0.05, 0.18, 23.7], [-2.94, 5.57, 23.93], [-5.48, 1.82, 24.59], [-4.19, 5.85, 25.67], [-1.96, 0.06, 24.97], [-9.12, 2.91, 7.11], [-6.64, 7.15, 8.27], [-9.01, 5.58, 8.38], [-6.57, 4.0, 8.29], [-8.49, 3.65, 8.58], [-11.88, 1.96, 8.72], [-11.46, 5.59, 8.72], [-8.44, 7.37, 8.91], [-10.27, 0.38, 8.55], [-7.81, 1.82, 9.25], [-10.46, 3.6, 9.33], [-8.43, 7.16, 10.75], [-8.3, 3.87, 10.79], [-11.77, 1.75, 10.85], [-11.73, 5.65, 10.91], [-7.48, 1.85, 11.57], [-10.44, 3.73, 11.57], [-10.74, 7.42, 12.03], [-7.36, 5.47, 11.98], [-9.54, 1.87, 12.6], [-9.45, 5.57, 12.65], [-6.53, 0.19, 12.86], [-6.66, 3.4, 12.95], [-10.86, 7.24, 14.35], [-6.94, 5.57, 14.44], [-10.91, 4.02, 14.5], [-12.79, 3.71, 14.84], [-9.8, 1.91, 14.84], [-9.35, 5.62, 14.85], [-12.79, 0.0, 14.85], [-8.25, 0.31, 15.19], [-12.22, 1.86, 15.25], [-8.3, 3.52, 15.34], [-12.5, 7.12, 16.74], [-12.62, 3.9, 16.83], [-9.71, 1.86, 17.04], [-9.63, 5.57, 17.1], [-11.81, 1.8, 17.67], [-8.41, 3.71, 17.72], [-8.64, 0.0, 18.04], [-11.66, 5.51, 18.09], [-7.43, 1.86, 18.66], [-7.34, 5.57, 18.72], [-10.85, 0.19, 18.93], [-10.98, 3.4, 19.02], [-8.79, 7.18, 20.52], [-11.27, 5.56, 20.54], [-8.8, 3.98, 20.53], [-10.67, 3.68, 20.9], [-7.77, 1.91, 20.86], [-7.25, 5.56, 20.86], [-10.71, 7.42, 20.9], [-12.61, 0.33, 21.31], [-10.14, 1.82, 21.32], [-12.59, 3.47, 21.38], [-10.61, 7.14, 22.95], [-10.44, 3.86, 22.95], [-7.72, 1.99, 23.05], [-7.42, 5.48, 23.09], [-9.71, 1.69, 23.97], [-12.65, 3.68, 23.74], [-6.48, 0.12, 23.64], [-9.47, 5.56, 24.11], [-11.87, 1.87, 24.76], [-11.37, 4.77, 25.47], [-8.39, 0.0, 24.67], [-3.61, 7.26, 35.97], [-4.52, 2.48, 36.09], [-6.09, 1.98, 33.68], [-3.34, 1.45, 33.7], [-4.9, 0.94, 31.38], [-2.14, 0.41, 31.38], [-3.7, 7.33, 29.13], [-4.66, 2.57, 29.11], [-6.04, 2.05, 26.49], [-3.43, 1.63, 27.07], [-5.44, 5.14, 35.97], [-6.35, 0.36, 36.09], [-7.93, 7.28, 33.68], [-5.17, 6.75, 33.7], [-6.73, 6.24, 31.38], [-3.98, 5.71, 31.38], [-5.53, 5.21, 29.1], [-6.47, 0.46, 29.04], [-8.12, 7.34, 26.56], [-5.33, 6.82, 26.82], [-1.77, 1.96, 35.97], [-2.68, 4.6, 36.09], [-4.26, 4.1, 33.68], [-1.5, 3.57, 33.7], [-3.06, 3.06, 31.38], [-0.31, 2.53, 31.38], [-1.83, 2.04, 29.09], [-2.76, 4.69, 29.05], [-4.35, 4.24, 26.85], [-1.61, 3.69, 26.63], [-10.95, 6.2, 35.97], [-11.86, 1.42, 36.09], [-0.59, 0.92, 33.68], [-10.68, 0.39, 33.7], [-12.24, 7.3, 31.38], [-9.49, 6.77, 31.38], [-11.03, 6.2, 29.15], [-11.97, 1.47, 29.04], [-0.7, 1.03, 26.63], [-10.81, 0.35, 26.91], [-12.79, 4.08, 35.97], [-0.85, 6.72, 36.09], [-2.42, 6.22, 33.68], [-12.52, 5.69, 33.7], [-1.23, 5.18, 31.38], [-11.32, 4.65, 31.38], [-0.02, 4.13, 29.02], [-0.93, 6.82, 29.05], [-2.48, 6.42, 26.79], [-12.58, 5.76, 26.71], [-9.12, 0.9, 35.97], [-10.02, 3.54, 36.09], [-11.6, 3.04, 33.68], [-8.85, 2.51, 33.7], [-10.4, 2.0, 31.38], [-7.65, 1.47, 31.38], [-9.21, 0.92, 29.11], [-10.14, 3.54, 29.1], [-11.64, 3.02, 26.68], [-8.87, 2.59, 26.81], [-7.28, 3.02, 35.97], [-8.19, 5.66, 36.09], [-9.76, 5.16, 33.68], [-7.01, 4.63, 33.7], [-8.57, 4.12, 31.38], [-5.81, 3.59, 31.38], [-7.38, 3.08, 29.05], [-8.26, 5.74, 29.07], [-9.91, 5.15, 26.98], [-7.14, 4.67, 26.71]], "relaxed_positions_A": [[-2.69, 2.91, 7.11], [-0.21, 7.15, 8.27], [-2.59, 5.58, 8.38], [-0.15, 4.0, 8.29], [-2.07, 3.65, 8.58], [-5.45, 1.96, 8.72], [-5.04, 5.59, 8.72], [-2.02, 7.37, 8.91], [-3.85, 0.38, 8.55], [-1.39, 1.82, 9.25], [-4.04, 3.6, 9.33], [-2.01, 7.16, 10.75], [-1.88, 3.87, 10.79], [-5.35, 1.75, 10.85], [-5.31, 5.65, 10.91], [-1.06, 1.85, 11.57], [-4.02, 3.73, 11.57], [-4.31, 7.42, 12.03], [-0.93, 5.47, 11.98], [-3.12, 1.87, 12.6], [-3.02, 5.57, 12.65], [-0.11, 0.19, 12.86], [-0.23, 3.4, 12.95], [-4.43, 7.24, 14.35], [-0.52, 5.57, 14.44], [-4.48, 4.02, 14.5], [-6.36, 3.71, 14.84], [-3.38, 1.91, 14.84], [-2.93, 5.62, 14.85], [-6.37, 0.0, 14.85], [-1.83, 0.31, 15.19], [-5.79, 1.86, 15.25], [-1.87, 3.52, 15.34], [-6.07, 7.12, 16.74], [-6.2, 3.9, 16.83], [-3.29, 1.86, 17.04], [-3.2, 5.57, 17.1], [-5.39, 1.8, 17.67], [-1.99, 3.71, 17.72], [-2.22, 0.0, 18.04], [-5.24, 5.51, 18.09], [-1.0, 1.86, 18.66], [-0.92, 5.57, 18.72], [-4.43, 0.19, 18.93], [-4.56, 3.4, 19.02], [-2.34, 7.21, 20.48], [-4.84, 5.58, 20.52], [-2.36, 4.03, 20.58], [-4.25, 3.71, 20.91], [-1.34, 1.94, 20.92], [-0.78, 5.6, 20.88], [-4.26, 0.01, 20.94], [-6.17, 0.3, 21.32], [-3.72, 1.86, 21.25], [-6.17, 3.47, 21.32], [-4.04, 7.15, 22.89], [-4.08, 3.96, 22.94], [-1.28, 1.97, 23.11], [-0.85, 5.64, 23.09], [-3.18, 1.74, 24.24], [-6.26, 3.63, 23.67], [-0.01, 0.23, 23.82], [-2.89, 5.57, 23.97], [-5.41, 1.84, 24.57], [-4.26, 5.72, 25.63], [-1.95, 0.02, 25.05], [-9.12, 2.91, 7.11], [-6.64, 7.15, 8.27], [-9.01, 5.58, 8.38], [-6.57, 4.0, 8.29], [-8.49, 3.65, 8.58], [-11.88, 1.96, 8.72], [-11.46, 5.59, 8.72], [-8.44, 7.37, 8.91], [-10.27, 0.38, 8.55], [-7.81, 1.82, 9.25], [-10.46, 3.6, 9.33], [-8.43, 7.16, 10.75], [-8.3, 3.87, 10.79], [-11.77, 1.75, 10.85], [-11.73, 5.65, 10.91], [-7.48, 1.85, 11.57], [-10.44, 3.73, 11.57], [-10.74, 7.42, 12.03], [-7.36, 5.47, 11.98], [-9.54, 1.87, 12.6], [-9.45, 5.57, 12.65], [-6.53, 0.19, 12.86], [-6.66, 3.4, 12.95], [-10.86, 7.24, 14.35], [-6.94, 5.57, 14.44], [-10.91, 4.02, 14.5], [-12.79, 3.71, 14.84], [-9.8, 1.91, 14.84], [-9.35, 5.62, 14.85], [-12.79, 0.0, 14.85], [-8.25, 0.31, 15.19], [-12.22, 1.86, 15.25], [-8.3, 3.52, 15.34], [-12.5, 7.12, 16.74], [-12.62, 3.9, 16.83], [-9.71, 1.86, 17.04], [-9.63, 5.57, 17.1], [-11.81, 1.8, 17.67], [-8.41, 3.71, 17.72], [-8.64, 0.0, 18.04], [-11.66, 5.51, 18.09], [-7.43, 1.86, 18.66], [-7.34, 5.57, 18.72], [-10.85, 0.19, 18.93], [-10.98, 3.4, 19.02], [-8.78, 7.2, 20.49], [-11.26, 5.58, 20.51], [-8.78, 3.96, 20.46], [-10.66, 3.7, 20.92], [-7.75, 1.91, 20.88], [-7.25, 5.56, 20.89], [-10.71, 7.43, 20.95], [-12.59, 0.35, 21.28], [-10.13, 1.84, 21.34], [-12.59, 3.48, 21.36], [-10.58, 7.1, 22.92], [-10.42, 4.01, 22.85], [-7.67, 2.02, 23.06], [-7.38, 5.48, 23.09], [-9.61, 1.65, 24.0], [-12.64, 3.73, 23.7], [-6.46, 0.12, 23.72], [-9.44, 5.55, 24.16], [-11.69, 2.0, 24.52], [-11.43, 4.68, 25.46], [-8.38, -0.03, 24.67], [-3.69, 7.09, 36.02], [-4.6, 2.31, 36.14], [-6.17, 1.81, 33.73], [-3.42, 1.28, 33.75], [-4.98, 0.77, 31.43], [-2.22, 0.24, 31.43], [-3.79, 7.17, 29.16], [-4.74, 2.44, 29.16], [-6.07, 1.96, 26.53], [-3.52, 1.49, 27.15], [-5.52, 4.97, 36.02], [-6.43, 0.19, 36.14], [-8.01, 7.12, 33.73], [-5.25, 6.58, 33.75], [-6.81, 6.07, 31.43], [-4.06, 5.54, 31.43], [-5.64, 5.09, 29.1], [-6.55, 0.32, 29.07], [-8.13, 7.21, 26.65], [-5.39, 6.71, 26.79], [-1.85, 1.79, 36.02], [-2.76, 4.43, 36.14], [-4.34, 3.93, 33.73], [-1.58, 3.4, 33.75], [-3.14, 2.89, 31.43], [-0.39, 2.36, 31.43], [-1.92, 1.88, 29.18], [-2.85, 4.52, 29.11], [-4.41, 4.12, 26.87], [-1.65, 3.48, 26.61], [-11.03, 6.03, 36.02], [-11.94, 1.25, 36.14], [-0.66, 0.75, 33.73], [-10.76, 0.22, 33.75], [-12.32, 7.13, 31.43], [-9.56, 6.6, 31.43], [-11.14, 6.06, 29.17], [-12.04, 1.31, 29.07], [-0.83, 0.76, 26.82], [-10.89, 0.16, 26.89], [-12.87, 3.91, 36.02], [-0.93, 6.56, 36.14], [-2.5, 6.06, 33.73], [-12.6, 5.52, 33.75], [-1.31, 5.01, 31.43], [-11.4, 4.48, 31.43], [-0.1, 3.96, 29.04], [-1.02, 6.63, 29.12], [-2.57, 6.2, 26.88], [-12.64, 5.53, 26.73], [-9.19, 0.73, 36.02], [-10.1, 3.37, 36.14], [-11.68, 2.87, 33.73], [-8.93, 2.34, 33.75], [-10.48, 1.83, 31.43], [-7.73, 1.3, 31.43], [-9.31, 0.78, 29.16], [-10.23, 3.39, 29.11], [-11.72, 2.75, 26.54], [-8.94, 2.43, 26.87], [-7.36, 2.85, 36.02], [-8.27, 5.49, 36.14], [-9.84, 4.99, 33.73], [-7.09, 4.46, 33.75], [-8.65, 3.95, 31.43], [-5.89, 3.42, 31.43], [-7.48, 2.96, 29.09], [-8.36, 5.59, 29.1], [-9.99, 4.97, 26.98], [-7.22, 4.53, 26.69]], "largest_force_eV_per_A": 0.04}, "notes_on_the_results": {"warnings": ["Y₃TaO₇'s bare levels, and so the dipole, are those of its partly filled plane, and may be far from a real surface's. So may the line-up, where the crystals hardly bond.", "The joined cell has rearranged, moving an atom of O in Y₃TaO₇ by 1.3 Å, and another search could end elsewhere.", "The crystals have begun to react or mix, and the values include that. These atoms have lost at least half of their shortest bonds to their own crystal, and are bonded to the other: 1 O of Y₃TaO₇ (from Y to Al)."]}, "run_times": ["structure search with the learned potential PET-MAD and D3 (202 atoms): 622 s on 16 vCPUs (AMD EPYC).", "r²SCAN+rVV10 potentials and edges of a bulk crystal in our DFT code (22 atoms): 15 s on 16 vCPUs (AMD EPYC).", "HSE06 band edges of a bulk crystal in our DFT code (22 atoms): 13 s on 60 vCPUs (AMD EPYC).", "r²SCAN+rVV10 relaxation of a slab in our DFT code, 5 runs (70 to 202 atoms): 56 to 1,902 s each on 16 vCPUs (AMD EPYC, Intel Xeon).", "r²SCAN+rVV10 single point of a slab in our DFT code, 2 runs (202 atoms): 216 to 275 s each on 60 vCPUs (Intel Xeon).", "r²SCAN+rVV10 single point of a slab in our DFT code, 3 runs (70 to 132 atoms): 193 to 241 s each on 16 vCPUs (Intel Xeon)."]}